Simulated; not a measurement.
{"material": "amorphous Si₇₁La₂₉ oxide", "family": "silicate, aluminate and oxynitride glasses", "design": {"Al": 0, "Mg": 0, "Sr": 0, "La": 29, "Y": 0, "Sc": 0, "Ta": 0, "Ti": 0, "nitrogen": 0}, "nominal_atomic_percent": {"Si": 24.87, "La": 10.16, "O": 64.97}, "method": "One small cell of this glass, which a learned potential quenched from the melt. r²SCAN in the DFT code relaxed the atoms without spin, in a cell whose volume the potential had set, and HSE06 was run on the result. A gap lies between a cell's highest filled and lowest empty levels at Γ, so tail and defect states count. The formation energy is from the elements' crystals and O₂ and N₂ molecules, with no correction. The quench is many orders of magnitude faster than any real melt's, and the glass has no hydrogen or pores, so a deposited film may be denser or lighter. This composition may crystallise or unmix when it is really melted.", "check_against_measurements": "None of these values has been checked against measurements.", "atoms_in_the_cell": {"La": 8, "O": 52, "Si": 20}, "shows_crystalline_order": false, "formation_energy_ev_per_atom": -3.159, "r2scan_gap_ev": 4.682, "hse06_gap_ev": 5.904, "relaxation": {"converged": true, "steps": 7, "energy_change_ev": -0.133, "largest_force_left_ev_per_angstrom": 0.046}, "structure_from_the_learned_potential": {"cubic_cell_side_angstrom": 10.644, "positions_angstrom": {"La": [[3.026, 2.124, 8.916], [9.208, 1.365, 2.827], [0.164, 9.772, 6.574], [3.708, 0.641, 5.468], [4.28, 3.236, 1.992], [7.291, 4.702, 4.069], [6.441, 7.484, 0.824], [9.385, 1.526, 9.669]], "O": [[8.238, 2.705, 4.811], [7.437, 8.31, 5.18], [8.354, 3.646, 2.196], [0.235, 9.906, 2.46], [4.567, 1.237, 3.295], [0.086, 5.216, 1.342], [3.698, 2.797, 6.435], [4.918, 3.194, 9.508], [10.388, 6.708, 9.82], [5.17, 3.999, 4.488], [2.096, 7.356, 5.791], [9.481, 1.998, 7.089], [10.438, 2.518, 0.808], [0.719, 2.849, 8.554], [9.262, 0.348, 5.155], [4.779, 7.648, 5.465], [6.989, 1.14, 6.546], [3.732, 5.409, 6.328], [3.796, 7.621, 7.836], [1.447, 7.797, 3.325], [9.6, 7.762, 1.469], [5.254, 9.941, 1.481], [6.776, 1.25, 9.151], [5.395, 9.659, 4.12], [1.916, 10.114, 4.489], [7.563, 3.405, 10.235], [2.294, 7.009, 9.905], [1.463, 1.136, 6.809], [9.209, 10.184, 8.431], [5.937, 2.013, 0.982], [4.642, 0.546, 7.658], [8.344, 5.861, 5.657], [7.863, 8.261, 9.881], [0.506, 3.279, 3.111], [2.795, 9.56, 1.951], [10.147, 7.769, 5.185], [6.706, 9.546, 7.911], [8.313, 5.731, 0.528], [0.979, 8.422, 8.101], [6.201, 7.198, 3.212], [0.605, 5.572, 4.366], [7.209, 0.466, 2.92], [4.948, 6.672, 10.077], [0.694, 9.027, 0.0], [6.147, 4.84, 1.532], [3.887, 9.04, 10.136], [8.764, 7.943, 7.344], [2.699, 3.953, 4.289], [9.195, 10.49, 0.728], [3.373, 0.876, 0.204], [0.596, 3.451, 5.815], [2.229, 3.626, 1.055]], "Si": [[5.675, 0.11, 2.875], [3.602, 7.018, 6.37], [6.182, 2.455, 10.123], [8.425, 1.528, 5.87], [3.893, 4.049, 5.464], [6.229, 0.429, 7.814], [9.825, 6.346, 0.633], [5.971, 8.159, 4.474], [10.17, 9.279, 1.092], [0.685, 3.687, 1.466], [0.927, 7.809, 9.556], [8.622, 7.403, 5.832], [3.762, 10.072, 0.744], [1.673, 9.392, 3.076], [7.573, 4.317, 0.975], [1.079, 4.052, 4.415], [8.134, 8.957, 8.481], [0.937, 7.098, 4.672], [0.451, 2.407, 7.034], [3.762, 7.537, 9.466]]}}, "structure_relaxed_by_dft": {"cubic_cell_side_angstrom": 10.644, "positions_angstrom": {"La": [[3.08, 2.111, 8.899], [9.148, 1.384, 2.825], [0.121, 9.769, 6.56], [3.701, 0.606, 5.433], [4.289, 3.23, 1.957], [7.265, 4.742, 4.054], [6.462, 7.503, 0.816], [9.376, 1.583, 9.66]], "O": [[8.222, 2.723, 4.815], [7.441, 8.344, 5.201], [8.332, 3.643, 2.213], [0.204, 9.907, 2.441], [4.585, 1.202, 3.306], [0.089, 5.24, 1.37], [3.699, 2.766, 6.384], [4.904, 3.177, 9.653], [10.418, 6.705, 9.824], [5.148, 4.01, 4.439], [2.129, 7.326, 5.741], [9.497, 2.01, 7.105], [10.425, 2.554, 0.801], [0.761, 2.825, 8.562], [9.259, 0.38, 5.138], [4.83, 7.558, 5.467], [7.019, 1.152, 6.579], [3.729, 5.365, 6.348], [3.781, 7.623, 7.82], [1.419, 7.775, 3.294], [9.585, 7.774, 1.457], [5.235, 9.905, 1.481], [6.76, 1.239, 9.18], [5.347, 9.604, 4.116], [1.89, 10.101, 4.456], [7.57, 3.386, 10.252], [2.306, 7.071, 9.934], [1.462, 1.093, 6.827], [9.214, 10.226, 8.43], [6.011, 1.976, 1.058], [4.649, 0.536, 7.645], [8.333, 5.877, 5.675], [7.911, 8.29, 9.885], [0.491, 3.281, 3.116], [2.76, 9.548, 1.91], [10.154, 7.773, 5.175], [6.712, 9.546, 7.932], [8.327, 5.724, 0.524], [0.997, 8.443, 8.094], [6.254, 7.156, 3.234], [0.576, 5.557, 4.403], [7.217, 0.319, 2.947], [4.944, 6.73, 10.064], [0.624, 9.065, 10.595], [6.152, 4.846, 1.515], [3.874, 9.117, 10.079], [8.805, 7.994, 7.335], [2.688, 3.974, 4.272], [9.153, 10.534, 0.731], [3.394, 0.924, 0.253], [0.624, 3.398, 5.809], [2.22, 3.652, 1.067]], "Si": [[5.672, 0.058, 2.875], [3.618, 6.978, 6.362], [6.195, 2.416, 10.19], [8.436, 1.553, 5.878], [3.89, 4.035, 5.432], [6.239, 0.434, 7.825], [9.829, 6.358, 0.632], [5.993, 8.132, 4.474], [10.125, 9.305, 1.07], [0.682, 3.706, 1.477], [0.926, 7.83, 9.543], [8.615, 7.41, 5.838], [3.754, 10.091, 0.732], [1.637, 9.375, 3.044], [7.579, 4.32, 0.978], [1.076, 4.04, 4.417], [8.152, 8.984, 8.489], [0.929, 7.087, 4.664], [0.474, 2.38, 7.047], [3.765, 7.593, 9.457]]}}, "run_times": ["a learned potential's quench at 7 K/ps in LAMMPS, 4 melts to a run, 4 runs (397 to 402 atoms): 4,342 to 4,796 s each on 4 vCPUs (AMD EPYC).", "a learned potential's quench of 6 small cells in LAMMPS (80 atoms): 245 s on 4 vCPUs (AMD EPYC).", "r²SCAN relaxation, 6 runs (80 atoms): 34 to 88 s each on 16 vCPUs (AMD EPYC, Intel Xeon).", "r²SCAN single point, 6 runs (80 atoms): 6 to 14 s each on 16 vCPUs (AMD EPYC, Intel Xeon).", "HSE06 single point, 6 runs (80 atoms): 13 to 40 s each on 16 vCPUs (AMD EPYC)."]}